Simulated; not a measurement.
{"material": "Cmc2₁ Bi₂GeO₅(110) on Pnma LaAsTe(100)", "family": "junctions of semiconductors and insulators", "design": {"substrate": "LaAsTe", "film": "Bi2GeO5", "fit": 1}, "method": "One abrupt interface between two stoichiometric slabs in vacuum, at 0 K, with the film strained to the substrate. Indices are on the axes of each space group's standard setting. Each crystal was relaxed beforehand in r²SCAN+rVV10 in VASP. The learned potential PET-MAD ranked its faces and endings, and with D3 chose the arrangement, and but for magnetic metals and some other magnets set the film's thinning and inner displacements and each slab's far face, which DFT holds as they are. r²SCAN+rVV10 in our DFT code (PAW, 480 eV, dipole correction) relaxed up to 6 Å on each side of the interface, and the same atoms of each slab alone, for up to three pairs of endings. The values are those of the pair with the highest work of separation less the cost of its two cuts, which is the potential's less what the bare slabs gain in DFT. Band edges are those of the unstrained bulk crystals in HSE06, plus any spin–orbit shift, lined up by the atoms' potentials in each slab's middle, and followed to the interface along any field there. The spin–orbit shifts of LaAsTe and Bi₂GeO₅ are HSE06's own, on that build. They're how far the whole zone's edges move, against the mean potential, when the coupling is turned on.", "check_against_measurements": {"summary": "The valence offsets were compared with published measurements on 103 pairs, whatever face was measured, and the conduction offsets on 40, many of them derived from measured gaps. They were 0.91 and 0.93 eV off (root mean square). Half of the valence offsets were within 0.38 eV, but 19 missed by over 1 eV, and the worst by 3.9 eV. Sorted afterwards, those with a face that is said to be made neutral by a partly filled plane, or with a warning of a field, did no better than predicting no change, and those with a gap of over 6 eV were about 1.2 eV off. The work and the dipole are unchecked. About a fifth of the library was added after this comparison: most of its magnets, ordered alloys and semimetals, every crystal of over 24 atoms, and those with Pr, Nd or a noble gas.", "properties": {"valence offset": {"bar": "missed, with a mean error in a change of 0.92 eV, against a bar of 0.35 and 1.76 for predicting no change", "least_change_taken_as_resolved": "0.95 eV"}, "conduction offset": {"bar": "missed, with a mean error in a change of 0.70 eV, against a bar of 0.35 and 1.42 for predicting no change", "least_change_taken_as_resolved": "0.95 eV"}}}, "known_limit": "Our DFT code often warns that a k-mesh, which is shifted off Γ, lacks the crystal's symmetry. For 107 bulk crystals with that warning, the HSE06 gaps were within 0.1 eV of VASP's. Its effect on the slabs is untested.", "warnings": ["Nothing tests how far the two crystals would react in time, or whether this interface could be grown. Other faces, endings or oxygen contents can give very different values."], "caution": "Some of these results are doubtful; see the notes after them.", "substrate": {"formula": "LaAsTe", "space_group": "Pnma", "lattice_lengths_A": [7.898, 4.183, 10.36], "face": "(100)", "cells_in_the_ending": 1, "outer_planes_before_relaxing": "La, AsTe at 1.5 Å, AsTe at 2.9 Å", "on_the_relaxed_bare_face": "each element's outermost atom lies at a depth of 0.0 Å for La, 0.8 Å for Te and 1.1 Å for As", "hse06_gap_eV": 0.4, "r2scan_rvv10_gap_without_spin_orbit_coupling_eV": 0.27, "spin_orbit_coupling_included": true, "bare_ionisation_energy_eV": 2.57, "bare_electron_affinity_eV": 2.17}, "film": {"formula": "Bi2GeO5", "space_group": "Cmc2_1", "lattice_lengths_A": [15.671, 5.484, 5.356], "face": "(110)", "cells_in_the_ending": 1, "outer_planes_before_relaxing": "BiO, O₃ at 1.0 Å, Ge at 1.3 Å, BiO at 1.8 Å", "on_the_relaxed_bare_face": "each element's outermost atom lies at a depth of 0.0 Å for Bi, 0.4 Å for O and 1.7 Å for Ge", "note": "The lattice lengths are the unstrained crystal's, and the bare levels the strained film's.", "hse06_gap_eV": 3.43, "r2scan_rvv10_gap_without_spin_orbit_coupling_eV": 2.92, "spin_orbit_coupling_included": true, "bare_ionisation_energy_eV": 5.9, "bare_electron_affinity_eV": 2.47}, "fit": "2 cells of Bi₂GeO₅(110) on 2 of LaAsTe(100), with [1-10] along [010], in 86.7 Å² and 200 atoms; the film is strained by +0.8% and −3.3% in the plane and +0.9% along its normal", "values": {"valence_offset_eV": -2.92, "conduction_offset_eV": 0.11, "work_of_separation_J_per_m2": 1.22, "shortest_distance_across_A": 2.37, "interface_dipole_eV": 0.41, "alignment": "between types I and II, as the two conduction edges are nearly level"}, "standard_errors": {}, "definitions": {"valence_offset_eV": "The film's valence edge less the substrate's.", "conduction_offset_eV": "The film's conduction edge less the substrate's.", "work_of_separation_J_per_m2": "The energy to part the interface into two relaxed slabs, with the film still strained.", "shortest_distance_across_A": "The shortest distance between an atom of the substrate and one of the film.", "interface_dipole_eV": "How far joining raises the film's levels against the substrate's, from where a common vacuum level puts them."}, "search": ["the learned potential PET-MAD, with D3's dispersion, relaxed 32 placings, and has a work of separation of 1.27 J/m² for this one", "LaAsTe ends, before relaxing and in one cell of its face, in La, AsTe at 1.5 Å, AsTe at 2.9 Å", "Bi₂GeO₅ ends, before relaxing and in one cell of its face, in BiO, O₃ at 1.0 Å, Ge at 1.3 Å, BiO at 1.8 Å"], "other_endings": [], "bonding": "shortest distance across 2.37 Å (O–La, the film's atom first); contacts within 1.17 times their covalent radii and 0.7 Å of both atoms' shortest: O–La 5.8 per nm² at 2.37–2.61 Å, Bi–As 1.2 per nm² at 2.68 Å, Bi–Te 1.2 per nm² at 2.91 Å", "structure": {"cell_A": [[8.367, 0.0, 0.0], [0.0, 10.36, 0.0], [0.0, 0.0, 60.48]], "symbols": "La Te As As Te La La Te As As Te La La Te As As Te La La Te As As Te La La Te As As Te La La Te As As Te La La Te As As Te La La Te As As Te La La Te As As Te La La Te As As Te La La Te As As Te La La Te As As Te La Bi O O O O Ge Bi O O Bi Ge O O O O Bi Bi O O O O Ge Bi O O Bi Ge O O O O Bi Bi O O O O Ge Bi O O Bi Ge O O O O Bi Bi O O O O Ge Bi O O Bi Ge O O O O Bi Bi O O O O Ge Bi O O Bi Ge O O O O Bi Bi O O O O Ge Bi O O Bi Ge O O O O Bi Bi O O O O Ge Bi O O Bi Ge O O O O Bi Bi O O O O Ge Bi O O Bi Ge O O O O Bi", "substrate_atoms": 72, "positions_from_the_learned_potential_A": [[1.04, 6.82, 7.68], [3.13, 8.96, 8.47], [3.13, 4.86, 8.77], [1.04, 5.61, 10.2], [1.05, 1.61, 10.18], [1.03, 8.92, 11.17], [3.14, 3.51, 11.59], [3.13, 6.81, 12.57], [3.12, 0.43, 12.67], [1.05, 9.96, 14.04], [1.05, 3.62, 14.07], [1.05, 6.79, 15.11], [3.14, 1.61, 15.53], [3.14, 8.8, 16.56], [3.14, 4.78, 16.59], [1.05, 5.58, 17.99], [1.05, 1.56, 18.02], [1.05, 8.75, 19.06], [3.14, 3.57, 19.48], [3.14, 6.74, 20.51], [3.14, 0.4, 20.54], [1.05, 9.96, 21.94], [1.05, 3.62, 21.97], [1.05, 6.79, 23.01], [3.14, 1.61, 23.43], [3.14, 8.8, 24.46], [3.14, 4.78, 24.49], [1.06, 5.55, 25.79], [1.16, 1.64, 26.04], [0.99, 8.52, 26.92], [3.18, 3.87, 27.38], [3.24, 6.89, 28.41], [2.67, 0.44, 28.0], [0.99, 9.9, 29.63], [1.12, 3.88, 30.0], [3.03, 1.53, 30.77], [5.22, 6.82, 7.68], [7.31, 8.96, 8.47], [7.31, 4.86, 8.77], [5.22, 5.61, 10.2], [5.24, 1.61, 10.18], [5.22, 8.92, 11.17], [7.33, 3.51, 11.59], [7.32, 6.81, 12.57], [7.3, 0.43, 12.67], [5.23, 9.96, 14.04], [5.23, 3.62, 14.07], [5.23, 6.79, 15.11], [7.32, 1.61, 15.53], [7.32, 8.8, 16.56], [7.32, 4.78, 16.59], [5.23, 5.58, 17.99], [5.23, 1.56, 18.02], [5.23, 8.75, 19.06], [7.32, 3.57, 19.48], [7.32, 6.74, 20.51], [7.32, 0.4, 20.54], [5.23, 9.96, 21.94], [5.23, 3.62, 21.97], [5.23, 6.79, 23.01], [7.32, 1.61, 23.43], [7.32, 8.8, 24.46], [7.32, 4.78, 24.49], [5.39, 5.69, 25.98], [5.25, 1.72, 25.94], [5.21, 8.89, 27.0], [7.41, 3.66, 27.45], [7.17, 6.72, 28.26], [7.39, 0.46, 28.49], [5.5, 10.03, 29.88], [5.32, 3.68, 29.92], [7.55, 1.67, 31.47], [6.09, 7.29, 52.8], [7.53, 3.64, 52.4], [4.48, 3.28, 52.26], [5.34, 6.24, 51.18], [1.95, 3.88, 51.18], [0.26, 4.11, 51.14], [3.24, 7.15, 51.02], [8.34, 5.86, 50.85], [8.0, 3.29, 49.67], [5.54, 4.5, 49.72], [8.09, 6.73, 49.3], [6.58, 6.22, 48.65], [3.85, 2.92, 49.2], [3.79, 5.51, 49.0], [1.07, 6.52, 48.25], [2.07, 4.32, 48.15], [4.53, 6.89, 47.43], [5.71, 3.95, 47.4], [2.82, 2.91, 46.54], [2.79, 5.5, 46.45], [0.21, 3.87, 46.42], [6.9, 4.2, 46.17], [1.19, 6.9, 45.73], [6.73, 5.9, 45.66], [6.39, 3.32, 44.68], [3.55, 4.28, 44.63], [6.2, 6.79, 44.19], [4.5, 6.56, 43.99], [1.94, 2.92, 43.91], [1.91, 5.51, 43.82], [7.35, 6.46, 42.93], [0.19, 4.31, 42.88], [2.73, 6.87, 42.26], [3.89, 3.95, 42.18], [1.0, 2.91, 41.31], [0.97, 5.5, 41.22], [6.75, 3.87, 41.2], [5.07, 4.2, 40.95], [7.73, 6.9, 40.51], [4.9, 5.9, 40.44], [4.56, 3.32, 39.46], [1.72, 4.28, 39.41], [4.37, 6.79, 38.97], [2.67, 6.56, 38.77], [0.12, 2.92, 38.69], [0.09, 5.51, 38.6], [5.52, 6.44, 37.73], [6.77, 4.27, 37.61], [0.96, 6.9, 37.1], [2.16, 3.89, 37.05], [7.64, 2.96, 35.94], [7.52, 5.53, 35.97], [4.96, 3.9, 35.77], [3.26, 4.23, 35.78], [5.87, 6.9, 35.3], [3.1, 5.97, 35.4], [2.52, 3.39, 34.36], [8.2, 4.53, 34.13], [2.6, 6.84, 33.89], [0.89, 6.71, 33.8], [6.76, 2.95, 33.26], [6.47, 5.56, 33.45], [3.81, 6.46, 32.72], [4.86, 4.46, 32.73], [6.09, 2.11, 52.8], [7.53, 8.82, 52.4], [4.48, 8.46, 52.26], [5.34, 1.06, 51.18], [1.95, 9.06, 51.18], [0.26, 9.29, 51.14], [3.24, 1.97, 51.02], [8.34, 0.68, 50.85], [8.0, 8.47, 49.67], [5.54, 9.68, 49.72], [8.09, 1.55, 49.3], [6.58, 1.04, 48.65], [3.85, 8.1, 49.2], [3.79, 0.33, 49.0], [1.07, 1.34, 48.25], [2.07, 9.5, 48.15], [4.53, 1.71, 47.43], [5.71, 9.13, 47.4], [2.82, 8.09, 46.54], [2.79, 0.32, 46.45], [0.21, 9.05, 46.42], [6.9, 9.38, 46.17], [1.19, 1.72, 45.73], [6.73, 0.72, 45.66], [6.39, 8.5, 44.68], [3.55, 9.46, 44.63], [6.2, 1.61, 44.19], [4.5, 1.38, 43.99], [1.94, 8.1, 43.91], [1.91, 0.33, 43.82], [7.35, 1.28, 42.93], [0.19, 9.49, 42.88], [2.73, 1.69, 42.26], [3.89, 9.13, 42.18], [1.0, 8.09, 41.31], [0.97, 0.32, 41.22], [6.75, 9.05, 41.2], [5.07, 9.38, 40.95], [7.73, 1.72, 40.51], [4.9, 0.72, 40.44], [4.56, 8.5, 39.46], [1.72, 9.46, 39.41], [4.37, 1.61, 38.97], [2.67, 1.38, 38.77], [0.12, 8.1, 38.69], [0.09, 0.33, 38.6], [5.54, 1.33, 37.71], [6.72, 9.57, 37.62], [0.96, 1.72, 37.09], [2.11, 9.07, 36.95], [7.58, 8.11, 36.05], [7.59, 0.31, 35.89], [4.97, 9.24, 35.93], [3.28, 9.44, 35.74], [6.06, 1.73, 35.04], [2.87, 0.79, 35.33], [2.88, 8.58, 34.23], [8.27, 9.22, 34.26], [2.66, 1.7, 33.84], [1.36, 1.35, 32.74], [6.64, 8.09, 33.55], [6.81, 0.25, 33.18], [4.1, 1.51, 32.87], [5.22, 9.26, 32.46]], "relaxed_positions_A": [[1.04, 6.82, 7.68], [3.13, 8.96, 8.47], [3.13, 4.86, 8.77], [1.04, 5.61, 10.2], [1.05, 1.61, 10.18], [1.03, 8.92, 11.17], [3.14, 3.51, 11.59], [3.13, 6.81, 12.57], [3.12, 0.43, 12.67], [1.05, 9.96, 14.04], [1.05, 3.62, 14.07], [1.05, 6.79, 15.11], [3.14, 1.61, 15.53], [3.14, 8.8, 16.56], [3.14, 4.78, 16.59], [1.05, 5.58, 17.99], [1.05, 1.56, 18.02], [1.05, 8.75, 19.06], [3.14, 3.57, 19.48], [3.14, 6.74, 20.51], [3.14, 0.4, 20.54], [1.05, 9.96, 21.94], [1.05, 3.62, 21.97], [1.05, 6.79, 23.01], [3.14, 1.61, 23.43], [3.14, 8.8, 24.46], [3.14, 4.78, 24.49], [1.07, 5.54, 25.82], [1.13, 1.58, 26.1], [1.0, 8.48, 26.9], [3.17, 3.83, 27.39], [3.22, 6.83, 28.39], [2.68, 0.45, 27.95], [1.01, 9.87, 29.6], [1.13, 3.88, 30.07], [3.03, 1.49, 30.79], [5.22, 6.82, 7.68], [7.31, 8.96, 8.47], [7.31, 4.86, 8.77], [5.22, 5.61, 10.2], [5.24, 1.61, 10.18], [5.22, 8.92, 11.17], [7.33, 3.51, 11.59], [7.32, 6.81, 12.57], [7.3, 0.43, 12.67], [5.23, 9.96, 14.04], [5.23, 3.62, 14.07], [5.23, 6.79, 15.11], [7.32, 1.61, 15.53], [7.32, 8.8, 16.56], [7.32, 4.78, 16.59], [5.23, 5.58, 17.99], [5.23, 1.56, 18.02], [5.23, 8.75, 19.06], [7.32, 3.57, 19.48], [7.32, 6.74, 20.51], [7.32, 0.4, 20.54], [5.23, 9.96, 21.94], [5.23, 3.62, 21.97], [5.23, 6.79, 23.01], [7.32, 1.61, 23.43], [7.32, 8.8, 24.46], [7.32, 4.78, 24.49], [5.34, 5.69, 26.03], [5.26, 1.67, 25.98], [5.2, 8.81, 26.96], [7.41, 3.72, 27.44], [7.18, 6.74, 28.31], [7.39, 0.45, 28.46], [5.53, 9.99, 29.88], [5.34, 3.64, 29.92], [7.55, 1.64, 31.42], [6.08, 7.28, 52.77], [7.51, 3.64, 52.36], [4.47, 3.27, 52.23], [5.33, 6.24, 51.14], [1.94, 3.87, 51.14], [0.25, 4.11, 51.1], [3.23, 7.15, 50.98], [8.33, 5.85, 50.81], [7.99, 3.28, 49.63], [5.53, 4.5, 49.68], [8.07, 6.72, 49.26], [6.56, 6.21, 48.61], [3.84, 2.91, 49.16], [3.78, 5.51, 48.96], [1.06, 6.51, 48.21], [2.06, 4.31, 48.11], [4.52, 6.89, 47.39], [5.7, 3.95, 47.36], [2.81, 2.9, 46.5], [2.78, 5.49, 46.41], [0.2, 3.87, 46.38], [6.88, 4.19, 46.13], [1.17, 6.89, 45.7], [6.71, 5.9, 45.63], [6.38, 3.31, 44.65], [3.54, 4.27, 44.59], [6.19, 6.78, 44.15], [4.48, 6.55, 43.95], [1.93, 2.92, 43.87], [1.9, 5.5, 43.78], [7.33, 6.46, 42.9], [0.17, 4.3, 42.84], [2.71, 6.87, 42.23], [3.87, 3.95, 42.14], [0.98, 2.9, 41.28], [0.96, 5.49, 41.19], [6.74, 3.87, 41.16], [5.06, 4.19, 40.91], [7.72, 6.89, 40.47], [4.89, 5.9, 40.4], [4.55, 3.31, 39.43], [1.71, 4.27, 39.37], [4.36, 6.78, 38.93], [2.66, 6.55, 38.73], [0.11, 2.92, 38.65], [0.07, 5.5, 38.56], [5.53, 6.45, 37.7], [6.75, 4.25, 37.54], [0.93, 6.88, 37.05], [2.12, 3.93, 37.05], [7.62, 2.94, 35.91], [7.51, 5.52, 35.92], [4.93, 3.89, 35.79], [3.24, 4.25, 35.78], [5.85, 6.88, 35.23], [3.1, 5.98, 35.38], [2.46, 3.39, 34.4], [8.19, 4.52, 34.06], [2.6, 6.85, 33.87], [0.89, 6.69, 33.78], [6.71, 2.94, 33.25], [6.46, 5.55, 33.41], [3.86, 6.52, 32.73], [4.84, 4.45, 32.68], [6.08, 2.1, 52.77], [7.51, 8.82, 52.36], [4.47, 8.45, 52.23], [5.33, 1.06, 51.14], [1.94, 9.05, 51.14], [0.25, 9.29, 51.1], [3.23, 1.97, 50.98], [8.33, 0.67, 50.81], [7.99, 8.46, 49.63], [5.53, 9.68, 49.68], [8.07, 1.54, 49.26], [6.56, 1.03, 48.61], [3.84, 8.09, 49.16], [3.78, 0.33, 48.96], [1.06, 1.33, 48.21], [2.06, 9.49, 48.11], [4.52, 1.71, 47.39], [5.7, 9.13, 47.36], [2.81, 8.08, 46.5], [2.78, 0.31, 46.41], [0.2, 9.05, 46.38], [6.88, 9.37, 46.13], [1.17, 1.71, 45.7], [6.71, 0.72, 45.63], [6.38, 8.49, 44.65], [3.54, 9.45, 44.59], [6.19, 1.6, 44.15], [4.48, 1.37, 43.95], [1.93, 8.1, 43.87], [1.9, 0.32, 43.78], [7.33, 1.28, 42.9], [0.17, 9.48, 42.84], [2.71, 1.69, 42.23], [3.87, 9.13, 42.14], [0.98, 8.08, 41.28], [0.96, 0.31, 41.19], [6.74, 9.05, 41.16], [5.06, 9.37, 40.91], [7.72, 1.71, 40.47], [4.89, 0.72, 40.4], [4.55, 8.49, 39.43], [1.71, 9.45, 39.37], [4.36, 1.6, 38.93], [2.66, 1.37, 38.73], [0.11, 8.1, 38.65], [0.07, 0.32, 38.56], [5.55, 1.33, 37.7], [6.7, 9.55, 37.57], [0.92, 1.71, 37.03], [2.1, 9.08, 36.95], [7.57, 8.1, 36.02], [7.59, 0.3, 35.88], [4.97, 9.24, 35.91], [3.27, 9.44, 35.74], [6.03, 1.71, 34.99], [2.89, 0.79, 35.34], [2.82, 8.58, 34.25], [8.27, 9.22, 34.24], [2.64, 1.71, 33.86], [1.34, 1.31, 32.78], [6.65, 8.07, 33.51], [6.78, 0.24, 33.21], [4.1, 1.59, 32.9], [5.23, 9.23, 32.43]], "largest_force_eV_per_A": 0.038}, "notes_on_the_results": {"warnings": ["Alone, the slab of LaAsTe has states deep in its gap, as a face that isn't fully reconstructed does. Its bare levels, the dipole and the work may therefore be far from a real surface's, and so may the line-up where the crystals hardly bond.", "The joined cell has next to no gap in r²SCAN, so the offsets depend on how the states there are filled.", "The crystals have begun to react or mix, and the values include that. These atoms have lost at least half of their shortest bonds to their own crystal, and are bonded to the other: 1 As of LaAsTe (from As to Bi).", "The comparison with measurements had no search of the whole zone, and took every spin–orbit shift from r²SCAN, so it doesn't test how the edges of LaAsTe and Bi₂GeO₅ are found here."]}, "run_times": ["structure search with the learned potential PET-MAD and D3 (200 atoms): 723 s on 16 vCPUs (AMD EPYC).", "r²SCAN+rVV10 potentials and edges of a bulk crystal in our DFT code, 2 runs (12 to 16 atoms): 10 to 19 s each on 16 vCPUs (AMD EPYC, Intel Xeon).", "HSE06 band edges of a bulk crystal in our DFT code, 2 runs (12 to 16 atoms): 24 to 34 s each on 16 vCPUs (AMD EPYC, Intel Xeon).", "r²SCAN+rVV10 relaxation of a slab in our DFT code, 3 runs (72 to 200 atoms): 121 to 1,359 s each on 16 vCPUs (AMD EPYC).", "r²SCAN+rVV10 single point of a slab in our DFT code, 3 runs (72 to 200 atoms): 78 to 493 s each on 16 vCPUs (AMD EPYC).", "HSE06 band edges of LaAsTe, at listed points and over the zone, in our DFT code (12 atoms): 36 s on 16 vCPUs (AMD EPYC).", "HSE06 band edges of LaAsTe over the zone, without and with spin–orbit coupling, each started from r²SCAN, in our DFT code (12 atoms): 912 s on 16 vCPUs (Intel Xeon).", "HSE06 band edges of Bi₂GeO₅, at listed points and over the zone, in our DFT code (16 atoms): 24 s on 16 vCPUs (Intel Xeon).", "HSE06 band edges of Bi₂GeO₅ over the zone, without and with spin–orbit coupling, each started from r²SCAN, in our DFT code (16 atoms): 368 s on 16 vCPUs (Intel Xeon)."]}